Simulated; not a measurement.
{"material": "P6₃/mmc Cr₂AlC(10-10) on R3m BaTiO₃(11-20)", "family": "metals on semiconductors and insulators", "design": {"substrate": "BaTiO3 R3m", "film": "Cr2AlC", "fit": 1}, "method": "One abrupt interface between two stoichiometric slabs in vacuum, at 0 K, with the film strained to the substrate. Indices are on the axes of each space group's standard setting. Each crystal was relaxed beforehand in r²SCAN+rVV10 in VASP. The learned potential PET-MAD ranked its faces and endings, and with D3 chose the arrangement, and but for magnetic metals and some other magnets set the film's thinning and inner displacements and each slab's far face, which DFT holds as they are. r²SCAN+rVV10 in our DFT code (PAW, 480 eV, dipole correction) relaxed up to 6 Å on each side of the interface, and the same atoms of each slab alone, for up to three pairs of endings. The values are those of the pair with the highest work of separation less the cost of its two cuts, which is the potential's less what the bare slabs gain in DFT. Band edges are those of the unstrained bulk crystals in HSE06, plus any spin–orbit shift from r²SCAN in VASP, lined up by the atoms' potentials in each slab's middle, and followed to the interface along any field there.", "check_against_measurements": {"summary": "The barriers were compared with published measurements on 249 pairs, whatever face was measured and with a pair's two barriers related by its measured gap, and were 0.45 eV off for electrons and 0.53 for holes (root mean square), with the largest misses on wide gaps. Their differences between two substrates under one metal beat predicting none, though for electrons only narrowly without the gaps of over 5 eV, but those between two metals on one substrate didn't: they were 0.44 eV off against 0.38, though 70% of those measured at 0.2 eV or more had the right sign. The works were compared with those of 62 pairs, mostly from liquid drops on ceramics or glass and then raised by 28% (the median by which the solid metals' calculated surface energies exceed their liquids' measured surface tensions), and were 0.76 J/m² too high on average, most of all on nitrides, SiC and diamond, and their differences were worse than predicting none (1.04 against 0.54 J/m²). The dipole is unchecked. Where two metals' barriers were calculated to differ by 0.65 eV or more, the measured difference was typically a third of that, so a ranking of metals is the calculation's, and may not hold in real contacts. The 25 electron barriers that were calculated at 0.6 eV or less, with 1.5 eV or more for holes, were 0.5 eV too low on average. About a fifth of the library was added after this comparison: most of its magnets, ordered alloys and semimetals, every crystal of over 24 atoms, and those with Pr, Nd or a noble gas. Eleven electron barriers with those metals, seven of them Cr's, were then 0.77 eV off, or 0.43 without Cr on BN, which was 2.2 eV too low. Three more were stopped unfinished.", "properties": {"electron barrier": {"bar": "missed, with an error in a change of substrate of 0.63 eV, against a bar of 0.40 and 1.31 for predicting no change", "least_change_taken_as_resolved": "0.65 eV"}, "hole barrier": {"bar": "missed, with an error in a change of substrate of 0.80 eV, against a bar of 0.40 and 1.71 for predicting no change", "least_change_taken_as_resolved": "0.8 eV"}}, "failed": {"a barrier's change between two metals on one substrate": "an error of 0.44 eV, against a bar of 0.40 and 0.38 for predicting no change", "work of separation": "an error in a change of 1.04 J/m², against a bar of 0.45 and 0.54 for predicting no change"}}, "known_limit": "Against measurements of liquid metals on crystals with a gap, this method's works of separation did worse than predicting no change. They are those of ideal, clean faces, and can be many times the measured ones, above all on diamond, SiC and nitrides.", "warnings": ["Cr₂AlC is taken to have no magnetic order, and so has no spin here, whether or not r²SCAN would give it a moment.", "Nothing tests how far the two crystals would react in time, or whether this interface could be grown. Other faces, endings or oxygen contents can give very different values."], "caution": "Some of these results are doubtful; see the notes after them.", "substrate": {"formula": "BaTiO3", "space_group": "R3m", "lattice_lengths_A": [5.654, 5.654, 6.944], "face": "(11-20)", "cells_in_the_ending": 1, "outer_planes_before_relaxing": "O, BaTiO at 1.4 Å, O₂ at 2.8 Å (the cut goes through a plane of O₂, and leaves it partly filled, with O)", "on_the_relaxed_bare_face": "each element's outermost atom lies at a depth of 0.0 Å for O, 1.0 Å for Ba and 1.2 Å for Ti", "hse06_gap_eV": 3.67, "r2scan_rvv10_gap_without_spin_orbit_coupling_eV": 2.6, "spin_orbit_coupling_included": true, "bare_ionisation_energy_eV": 7.08, "bare_electron_affinity_eV": 3.42}, "film": {"formula": "Cr2AlC", "space_group": "P6_3/mmc", "lattice_lengths_A": [2.824, 2.824, 12.603], "face": "(10-10)", "cells_in_the_ending": 1, "outer_planes_before_relaxing": "Al, Cr₂ at 0.8 Å, C₂ at 1.6 Å, Cr₂Al at 2.4 Å", "on_the_relaxed_bare_face": "each element's outermost atom lies at a depth of 0.0 Å for Al, 1.0 Å for Cr and 1.5 Å for C", "note": "The lattice lengths are the unstrained crystal's, and the bare levels the strained film's.", "bare_work_function_eV": 4.42}, "fit": "2 cells of Cr₂AlC(10-10) on 3 of BaTiO₃(11-20), with [1-210] along [1-102], in 68.0 Å² and 185 atoms; the film is strained by +0.3% and −4.8% in the plane and +2.2% along its normal", "values": {"electron_barrier_eV": 0.22, "hole_barrier_eV": 3.44, "work_of_separation_J_per_m2": 1.08, "shortest_distance_across_A": 1.82, "interface_dipole_eV": 0.78}, "standard_errors": {"electron_barrier_eV": 0.2, "hole_barrier_eV": 0.2, "interface_dipole_eV": 0.2}, "definitions": {"electron_barrier_eV": "The substrate's conduction edge less the Fermi level.", "hole_barrier_eV": "The Fermi level less the substrate's valence edge.", "work_of_separation_J_per_m2": "The energy to part the interface into two relaxed slabs, with the film still strained.", "shortest_distance_across_A": "The shortest distance between an atom of the substrate and one of the film.", "interface_dipole_eV": "How far joining raises the film's levels against the substrate's, from where a common vacuum level puts them.", "standard_errors": "Rough allowances for tied endings, a field in a slab, charge in r²SCAN's bands or a semimetal's gap on the k-mesh. They aren't statistical, and leave out the method's own error."}, "search": ["the learned potential PET-MAD, with D3's dispersion, relaxed 32 placings, and has a work of separation of 1.18 J/m² for this one", "BaTiO₃ ends, before relaxing and in one cell of its face, in O, BaTiO at 1.4 Å, O₂ at 2.8 Å (the cut goes through a plane of O₂, and leaves it partly filled, with O)", "Cr₂AlC ends, before relaxing and in one cell of its face, in Al, Cr₂ at 0.8 Å, C₂ at 1.6 Å, Cr₂Al at 2.4 Å"], "other_endings": [], "bonding": "shortest distance across 1.82 Å (Al–O, the film's atom first); contacts within 1.17 times their covalent radii and 0.7 Å of both atoms' shortest: Al–O 2.9 per nm² at 1.82–1.86 Å, Cr–O 4.4 per nm² at 1.96–2.04 Å, C–Ba 1.5 per nm² at 2.94 Å, Al–Ba 1.5 per nm² at 3.04 Å, Cr–Ba 1.5 per nm² at 3.60 Å", "structure": {"cell_A": [[0.015, 5.664, 0.0], [-12.005, 0.0, 0.0], [0.0, 0.0, 48.0]], "symbols": "O Ba Ti O O O Ba Ti O O O Ba Ti O O O Ba Ti O O O Ba Ti O O O Ba Ti O O O Ba Ti O O O Ba Ti O O O Ba Ti O O O Ba Ti O O O Ba Ti O O O Ba Ti O O O Ba Ti O O O Ba Ti O O O Ba Ti O O O Ba Ti O O O Ba Ti O O O Ba Ti O O O Ba Ti O O O Ba Ti O O O Ba Ti O O Al Cr Cr C C Cr Cr Al Cr Cr Al C C Cr Cr Al Cr Cr Al C C Cr Cr Al Cr Cr Al C C Cr Cr Al Cr Cr Al C C Cr Cr Al Al Cr Cr C C Cr Cr Al Cr Cr Al C C Cr Cr Al Cr Cr Al C C Cr Cr Al Cr Cr Al C C Cr Cr Al Cr Cr Al C C Cr Cr Al", "substrate_atoms": 105, "positions_from_the_learned_potential_A": [[-6.03, 4.23, 7.27], [-4.01, 5.64, 8.3], [-6.0, 3.03, 8.53], [-4.04, 2.67, 8.45], [-6.03, 4.16, 9.94], [-6.05, 1.24, 9.79], [-4.0, 2.82, 11.3], [-5.95, 0.08, 11.24], [-4.06, 5.61, 11.25], [-6.04, 1.34, 12.67], [-6.03, 4.17, 12.7], [-3.99, 5.66, 14.1], [-5.96, 2.89, 14.1], [-4.06, 2.77, 14.1], [-6.03, 4.17, 15.49], [-6.04, 1.34, 15.53], [-4.0, 2.83, 16.92], [-5.96, 0.05, 16.92], [-4.05, 5.6, 16.92], [-6.04, 1.34, 18.32], [-6.03, 4.17, 18.35], [-3.99, 5.66, 19.75], [-5.96, 2.89, 19.75], [-4.06, 2.77, 19.75], [-6.02, 4.16, 21.15], [-6.02, 1.34, 21.28], [-4.05, 2.8, 22.52], [-5.99, 0.06, 22.67], [-4.02, 5.59, 22.67], [-6.03, 1.2, 24.14], [-6.03, 4.11, 23.91], [-4.05, 5.59, 25.59], [-6.06, 3.0, 25.32], [-4.07, 2.68, 25.37], [-5.99, 4.18, 26.61], [-2.03, 4.23, 7.27], [-0.0, 5.64, 8.3], [-2.0, 3.03, 8.53], [-0.04, 2.67, 8.45], [-2.03, 4.16, 9.94], [-2.04, 1.24, 9.79], [0.0, 2.82, 11.3], [-1.94, 0.08, 11.24], [-0.06, 5.61, 11.25], [-2.04, 1.34, 12.67], [-2.03, 4.17, 12.7], [0.01, 5.66, 14.1], [-1.95, 2.89, 14.1], [-0.06, 2.77, 14.1], [-2.03, 4.17, 15.49], [-2.04, 1.34, 15.53], [0.0, 2.83, 16.92], [-1.96, 0.05, 16.92], [-0.05, 5.6, 16.92], [-2.04, 1.34, 18.32], [-2.03, 4.17, 18.35], [0.01, 5.66, 19.75], [-1.95, 2.89, 19.75], [-0.06, 2.77, 19.75], [-2.04, 4.18, 21.22], [-2.04, 1.34, 21.25], [-11.99, 2.77, 22.56], [-2.0, 5.64, 22.51], [-0.1, 5.58, 22.61], [-2.04, 1.3, 24.11], [-2.05, 4.19, 24.17], [-11.87, 5.55, 25.23], [-2.18, 2.73, 25.24], [-0.09, 2.69, 25.56], [-2.06, 2.66, 27.2], [-10.03, 4.23, 7.27], [-8.01, 5.64, 8.3], [-10.0, 3.03, 8.53], [-8.04, 2.67, 8.45], [-10.03, 4.16, 9.94], [-10.05, 1.24, 9.79], [-8.0, 2.82, 11.3], [-9.95, 0.08, 11.24], [-8.06, 5.61, 11.25], [-10.04, 1.34, 12.67], [-10.04, 4.17, 12.7], [-7.99, 5.66, 14.1], [-9.96, 2.89, 14.1], [-8.06, 2.77, 14.1], [-10.04, 4.17, 15.49], [-10.04, 1.34, 15.53], [-8.0, 2.83, 16.92], [-9.97, 0.05, 16.92], [-8.06, 5.6, 16.92], [-10.04, 1.34, 18.32], [-10.04, 4.17, 18.35], [-7.99, 5.66, 19.75], [-9.96, 2.89, 19.75], [-8.06, 2.77, 19.75], [-10.03, 4.18, 21.18], [-10.04, 1.34, 21.25], [-7.98, 2.8, 22.53], [-9.88, 0.02, 22.57], [-8.04, 5.6, 22.56], [-10.02, 1.27, 24.08], [-10.0, 4.1, 23.95], [-8.05, 5.64, 26.53], [-9.86, 2.88, 25.29], [-8.0, 2.63, 25.49], [-10.06, 4.08, 26.67], [-6.58, 2.67, 40.73], [-8.52, 4.09, 39.75], [-4.63, 4.09, 39.75], [-3.45, 2.67, 39.31], [-9.71, 2.67, 39.3], [-10.62, 4.09, 38.33], [-2.54, 4.09, 38.33], [-6.58, 4.09, 38.25], [-8.63, 2.67, 37.53], [-4.53, 2.68, 37.54], [-0.58, 2.67, 37.56], [-3.5, 4.09, 36.7], [-9.66, 4.09, 36.7], [-10.66, 5.5, 35.84], [-2.49, 5.5, 35.84], [-6.58, 5.5, 35.88], [-8.56, 4.09, 35.06], [-4.6, 4.09, 35.07], [-0.58, 4.09, 35.01], [-3.58, 2.67, 34.23], [-9.58, 2.67, 34.23], [-10.6, 4.09, 33.38], [-2.56, 4.08, 33.38], [-6.58, 4.09, 33.45], [-8.51, 2.67, 32.62], [-4.65, 2.67, 32.62], [-0.58, 2.68, 32.58], [-3.65, 4.1, 31.75], [-9.51, 4.1, 31.76], [-10.55, 5.51, 30.89], [-2.6, 5.5, 30.88], [-6.58, 5.5, 30.93], [-8.53, 4.09, 30.14], [-4.63, 4.13, 30.13], [-0.56, 3.98, 30.19], [-3.84, 2.67, 29.22], [-9.4, 2.67, 29.18], [-10.53, 4.09, 28.54], [-2.6, 4.0, 28.62], [-0.22, 2.61, 27.38], [-6.57, 5.5, 40.73], [-8.53, 1.25, 39.75], [-4.64, 1.26, 39.75], [-3.44, 5.5, 39.31], [-9.71, 5.5, 39.3], [-10.63, 1.26, 38.33], [-2.55, 1.25, 38.33], [-6.59, 1.26, 38.25], [-8.63, 5.5, 37.53], [-4.52, 5.51, 37.54], [-0.57, 5.51, 37.56], [-3.51, 1.26, 36.7], [-9.66, 1.25, 36.7], [-10.66, 2.67, 35.84], [-2.5, 2.67, 35.84], [-6.58, 2.67, 35.88], [-8.56, 1.25, 35.06], [-4.61, 1.25, 35.07], [-0.59, 1.26, 35.01], [-3.57, 5.5, 34.23], [-9.58, 5.5, 34.23], [-10.61, 1.26, 33.38], [-2.57, 1.25, 33.38], [-6.59, 1.26, 33.45], [-8.5, 5.5, 32.62], [-4.64, 5.5, 32.61], [-0.57, 5.5, 32.57], [-3.65, 1.24, 31.75], [-9.51, 1.24, 31.76], [-10.52, 2.67, 30.93], [-2.66, 2.67, 30.9], [-6.58, 2.68, 30.92], [-8.51, 1.26, 30.15], [-4.64, 1.22, 30.14], [-0.62, 1.33, 30.27], [-3.68, 5.51, 29.1], [-9.4, 5.52, 29.16], [-10.63, 1.29, 28.75], [-2.6, 1.35, 28.64], [-0.6, 5.52, 28.17]], "relaxed_positions_A": [[-6.03, 4.23, 7.27], [-4.01, 5.64, 8.3], [-6.0, 3.03, 8.53], [-4.04, 2.67, 8.45], [-6.03, 4.16, 9.94], [-6.05, 1.24, 9.79], [-4.0, 2.82, 11.3], [-5.95, 0.08, 11.24], [-4.06, 5.61, 11.25], [-6.04, 1.34, 12.67], [-6.03, 4.17, 12.7], [-3.99, 5.66, 14.1], [-5.96, 2.89, 14.1], [-4.06, 2.77, 14.1], [-6.03, 4.17, 15.49], [-6.04, 1.34, 15.53], [-4.0, 2.83, 16.92], [-5.96, 0.05, 16.92], [-4.05, 5.6, 16.92], [-6.04, 1.34, 18.32], [-6.03, 4.17, 18.35], [-3.99, 5.66, 19.75], [-5.96, 2.89, 19.75], [-4.06, 2.77, 19.75], [-6.02, 4.16, 21.13], [-6.02, 1.34, 21.25], [-4.06, 2.81, 22.51], [-6.0, 0.07, 22.65], [-4.03, 5.61, 22.64], [-6.03, 1.21, 24.12], [-6.03, 4.11, 23.88], [-4.08, 5.61, 25.57], [-6.08, 3.01, 25.3], [-4.07, 2.7, 25.35], [-5.99, 4.19, 26.59], [-2.03, 4.23, 7.27], [-0.0, 5.64, 8.3], [-2.0, 3.03, 8.53], [-0.04, 2.67, 8.45], [-2.03, 4.16, 9.94], [-2.04, 1.24, 9.79], [0.0, 2.82, 11.3], [-1.94, 0.08, 11.24], [-0.06, 5.61, 11.25], [-2.04, 1.34, 12.67], [-2.03, 4.17, 12.7], [0.01, 5.66, 14.1], [-1.95, 2.89, 14.1], [-0.06, 2.77, 14.1], [-2.03, 4.17, 15.49], [-2.04, 1.34, 15.53], [0.0, 2.83, 16.92], [-1.96, 0.05, 16.92], [-0.05, 5.6, 16.92], [-2.04, 1.34, 18.32], [-2.03, 4.17, 18.35], [0.01, 5.66, 19.75], [-1.95, 2.89, 19.75], [-0.06, 2.77, 19.75], [-2.04, 4.19, 21.2], [-2.05, 1.36, 21.23], [-11.99, 2.78, 22.55], [-2.0, 5.65, 22.5], [-0.09, 5.59, 22.6], [-2.04, 1.32, 24.09], [-2.07, 4.21, 24.15], [-11.9, 5.56, 25.22], [-2.19, 2.75, 25.21], [-0.1, 2.74, 25.54], [-2.08, 2.65, 27.17], [-10.03, 4.23, 7.27], [-8.01, 5.64, 8.3], [-10.0, 3.03, 8.53], [-8.04, 2.67, 8.45], [-10.03, 4.16, 9.94], [-10.05, 1.24, 9.79], [-8.0, 2.82, 11.3], [-9.95, 0.08, 11.24], [-8.06, 5.61, 11.25], [-10.04, 1.34, 12.67], [-10.04, 4.17, 12.7], [-7.99, 5.66, 14.1], [-9.96, 2.89, 14.1], [-8.06, 2.77, 14.1], [-10.04, 4.17, 15.49], [-10.04, 1.34, 15.53], [-8.0, 2.83, 16.92], [-9.97, 0.05, 16.92], [-8.06, 5.6, 16.92], [-10.04, 1.34, 18.32], [-10.04, 4.17, 18.35], [-7.99, 5.66, 19.75], [-9.96, 2.89, 19.75], [-8.06, 2.77, 19.75], [-10.03, 4.18, 21.15], [-10.05, 1.35, 21.23], [-8.0, 2.8, 22.54], [-9.89, 0.03, 22.58], [-8.03, 5.61, 22.54], [-10.03, 1.28, 24.07], [-10.02, 4.1, 23.92], [-8.02, 5.66, 26.63], [-9.86, 2.91, 25.3], [-8.0, 2.64, 25.46], [-10.03, 4.11, 26.65], [-6.57, 2.68, 40.79], [-8.51, 4.09, 39.81], [-4.62, 4.09, 39.81], [-3.44, 2.67, 39.37], [-9.7, 2.68, 39.37], [-10.61, 4.09, 38.39], [-2.53, 4.09, 38.39], [-6.57, 4.09, 38.31], [-8.62, 2.67, 37.59], [-4.52, 2.68, 37.6], [-0.57, 2.68, 37.62], [-3.49, 4.09, 36.76], [-9.64, 4.09, 36.76], [-10.64, 5.51, 35.9], [-2.48, 5.51, 35.9], [-6.56, 5.51, 35.94], [-8.54, 4.09, 35.13], [-4.59, 4.09, 35.13], [-0.57, 4.09, 35.07], [-3.57, 2.67, 34.3], [-9.57, 2.67, 34.3], [-10.59, 4.09, 33.45], [-2.55, 4.09, 33.44], [-6.56, 4.09, 33.47], [-8.51, 2.68, 32.68], [-4.63, 2.67, 32.66], [-0.57, 2.69, 32.62], [-3.61, 4.1, 31.79], [-9.52, 4.09, 31.8], [-10.58, 5.51, 30.96], [-2.54, 5.5, 30.95], [-6.56, 5.51, 30.92], [-8.54, 4.11, 30.19], [-4.58, 4.13, 30.17], [-0.55, 3.96, 30.18], [-3.77, 2.68, 29.28], [-9.41, 2.69, 29.23], [-10.51, 4.1, 28.56], [-2.56, 4.0, 28.62], [-0.22, 2.63, 27.35], [-6.56, 5.51, 40.79], [-8.52, 1.26, 39.81], [-4.63, 1.26, 39.81], [-3.43, 5.51, 39.37], [-9.69, 5.51, 39.37], [-10.61, 1.26, 38.39], [-2.54, 1.26, 38.39], [-6.57, 1.26, 38.31], [-8.61, 5.5, 37.59], [-4.51, 5.51, 37.6], [-0.56, 5.51, 37.62], [-3.5, 1.26, 36.76], [-9.65, 1.26, 36.76], [-10.65, 2.67, 35.9], [-2.49, 2.67, 35.9], [-6.57, 2.68, 35.94], [-8.55, 1.26, 35.13], [-4.6, 1.26, 35.13], [-0.57, 1.26, 35.07], [-3.56, 5.51, 34.3], [-9.56, 5.51, 34.3], [-10.6, 1.26, 33.45], [-2.56, 1.26, 33.44], [-6.57, 1.25, 33.47], [-8.51, 5.5, 32.67], [-4.61, 5.51, 32.66], [-0.56, 5.49, 32.61], [-3.62, 1.25, 31.78], [-9.52, 1.25, 31.8], [-10.54, 2.67, 31.01], [-2.6, 2.67, 30.98], [-6.56, 2.69, 30.9], [-8.53, 1.26, 30.2], [-4.6, 1.23, 30.16], [-0.59, 1.33, 30.28], [-3.63, 5.51, 29.15], [-9.42, 5.54, 29.2], [-10.62, 1.32, 28.75], [-2.56, 1.35, 28.66], [-0.55, 5.53, 28.18]], "largest_force_eV_per_A": 0.078}, "notes_on_the_results": {"warnings": ["BaTiO₃'s bare levels, and so the dipole, are those of its partly filled plane, and may be far from a real surface's. So may the line-up, where the crystals hardly bond.", "The Fermi level has reached r²SCAN's own conduction band, whose carriers hold it back, so the barriers are less sure. The edges are read just behind the relaxed atoms.", "The joined cell has rearranged, moving an atom of O in BaTiO₃ by 1.6 Å, and another search could end elsewhere.", "Alone, the slab of BaTiO₃ has rearranged, moving an atom of O by 2.8 Å. Its bare levels are that slab's, and the work is measured against it."]}, "run_times": ["structure search with the learned potential PET-MAD and D3 (185 atoms): 482 s on 16 vCPUs (Intel Xeon).", "r²SCAN+rVV10 potentials and edges of a bulk crystal in our DFT code (5 atoms): 8 s on 16 vCPUs (Intel Xeon).", "HSE06 band edges of a bulk crystal in our DFT code (5 atoms): 6 s on 16 vCPUs (AMD EPYC).", "r²SCAN+rVV10 relaxation of a slab in our DFT code, 3 runs (80 to 185 atoms): 109 to 529 s each on 16 vCPUs (AMD EPYC).", "r²SCAN+rVV10 single point of a slab in our DFT code (185 atoms): 396 s on 60 vCPUs (Intel Xeon).", "r²SCAN+rVV10 single point of a slab in our DFT code, 2 runs (80 to 105 atoms): 72 to 139 s each on 16 vCPUs (AMD EPYC)."]}